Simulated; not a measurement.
{"title": "Ordered monolayers of R–SH (R = 11-hydroxyundecyl) on bare Ta(110)", "method": "Plane-wave PAW DFT in VASP 6.6.1, at 0 K with no vibrations. rev-vdW-DF2 relaxed the structures, and r²SCAN+rVV10, optB88-vdW and BEEF-vdW are single points on those. The three vdW-DFs use VASP's recommended PAW datasets at 500 eV, and r²SCAN+rVV10 harder ones at 600 eV. The single points have real-space projectors, a dipole correction and on a metal a finer mesh of k-points than the relaxations. Smearing is Gaussian, of 0.15 eV on a metal and otherwise 0.03, and energies are extrapolated to none. At each density, rigid molecules with extended chains were packed from random starts, the learned potential PET-MAD-S with D3 relaxed and varied the best of those, and DFT relaxed the lowest few. The free molecule is the lowest of up to four conformers, with its chain extended.", "known_errors": "This kind of calculation missed our marks against measured monolayers, each of which was compared at its measured density, or else at the one with the lowest energy per molecule. For 33 layers the change of work function was off by 0.5 to 0.6 eV (69 to 87%, by the functional), mostly too negative, which is about as poor as guessing one value. Only 8 of those were measured from a clean face, and there rev-vdW-DF2 was off by 0.4 eV (56%). The tilts of 22 were off by 23° (109%), mostly too large. The thicknesses of 13 were off by 18%, and the densities of 18 by 19%, both mostly too small. The energies are unchecked. A second, harder search of 55 random layers found a packing over 0.1 eV lower for 3 of them, by up to 0.3 eV (16%). It moved their changes of work function, which depend strongly on the packing, by about 0.14 eV (12%) on average, and by up to 1.6 eV. Finer k-points moved 16 layers' energies by at most 0.02 eV (0.3% on average). The layer is a perfect crystal with at most three molecules in its cell, on a flat face. So small a cell can space the heads unevenly, which overstates a layer's crowding. A real layer has disordered chains, domains and pinholes, and may rebuild the face, as thiolates do on Cu, Ag and Au by binding adatoms. The search started from the stated form of the head, with acidic protons free to move, so another form may be lower. No barrier to forming the layer, or to its falling apart, was calculated. The energies leave out the entropy that a gas loses on binding, and any solvent, so they don't by themselves say which density forms. ", "face": {"name": "bare Ta(110)", "made": "The slab was cut from the bulk crystal, with 4 atomic layers. The lowest 2 are held at the bulk's places. It keeps the lattice constants of r²SCAN+rVV10, and was relaxed again in each layer's own cell."}, "molecule": {"formula": "C₁₁H₂₄OS", "smiles": "SCCCCCCCCCCCO", "R": "11-hydroxyundecyl"}, "equation": "R–SH → RS* + ½ H₂", "notation": "* marks what is on the face, and a negative energy is downhill from the clean face and the gas. A tilt is from the face's normal, and the thickness runs from the clean face's highest atom to each molecule's highest, both other than H, and is averaged over the cell's molecules. The change of work function is that of the vacuum level over the face, against that under the slab.", "layers": [{"molecules_per_nm²": 5.21, "area_per_molecule_Å²": 19.2, "molecules_in_the_cell": 2, "k_points": "6×8", "energy_of_the_equation_per_molecule_eV": {"rev-vdW-DF2": -3.59, "r²SCAN+rVV10": -3.91, "optB88-vdW": -3.91, "BEEF-vdW": -2.94}, "energy_per_area_in_rev-vdW-DF2_eV_per_nm²": -18.7, "change_of_work_function_eV": {"rev-vdW-DF2": -1.94, "r²SCAN+rVV10": -2.14, "optB88-vdW": -1.9, "BEEF-vdW": -1.86}, "work_function_of_the_clean_slab_eV": {"rev-vdW-DF2": 5.06, "r²SCAN+rVV10": 5.02, "optB88-vdW": 4.99, "BEEF-vdW": 5.01}, "tilt_of_each_tail_degrees": [29, 30], "thickness_Å": 15.1, "gauche_bonds_within_the_cell's_tails": 0, "each_molecule's_bonds_to_the_face_Å": ["S–Ta 2.40, S–Ta 2.47, S–Ta 2.67, S–Ta 2.69", "S–Ta 2.44, S–Ta 2.47, S–Ta 2.52"], "packings_relaxed_with_the_potential": 80, "DFT's_other_packings_above_it_eV_per_molecule": [0.01, 0.01]}, {"molecules_per_nm²": 4.35, "area_per_molecule_Å²": 23.0, "molecules_in_the_cell": 1, "k_points": "8×10", "energy_of_the_equation_per_molecule_eV": {"rev-vdW-DF2": -3.66, "r²SCAN+rVV10": -3.94, "optB88-vdW": -3.94, "BEEF-vdW": -3.29}, "energy_per_area_in_rev-vdW-DF2_eV_per_nm²": -15.9, "change_of_work_function_eV": {"rev-vdW-DF2": -3.23, "r²SCAN+rVV10": -3.41, "optB88-vdW": -3.19, "BEEF-vdW": -3.11}, "work_function_of_the_clean_slab_eV": {"rev-vdW-DF2": 4.98, "r²SCAN+rVV10": 5.01, "optB88-vdW": 4.99, "BEEF-vdW": 5.01}, "tilt_of_each_tail_degrees": [37], "thickness_Å": 14.0, "gauche_bonds_within_the_cell's_tails": 0, "each_molecule's_bonds_to_the_face_Å": ["S–Ta 2.42, S–Ta 2.42, S–Ta 2.71, S–Ta 2.81"], "packings_relaxed_with_the_potential": 58, "DFT's_other_packings_above_it_eV_per_molecule": [0.05, 0.07]}, {"molecules_per_nm²": 3.72, "area_per_molecule_Å²": 26.8, "molecules_in_the_cell": 2, "k_points": "4×8", "energy_of_the_equation_per_molecule_eV": {"rev-vdW-DF2": -3.75, "r²SCAN+rVV10": -4.09, "optB88-vdW": -4.02, "BEEF-vdW": -3.23}, "energy_per_area_in_rev-vdW-DF2_eV_per_nm²": -14.0, "change_of_work_function_eV": {"rev-vdW-DF2": -2.04, "r²SCAN+rVV10": -2.2, "optB88-vdW": -2.01, "BEEF-vdW": -1.95}, "work_function_of_the_clean_slab_eV": {"rev-vdW-DF2": 5.06, "r²SCAN+rVV10": 5.01, "optB88-vdW": 4.99, "BEEF-vdW": 5.01}, "tilt_of_each_tail_degrees": [52, 47], "thickness_Å": 12.1, "gauche_bonds_within_the_cell's_tails": 0, "each_molecule's_bonds_to_the_face_Å": ["S–Ta 2.42, S–Ta 2.42, S–Ta 2.69, S–Ta 2.79", "S–Ta 2.42, S–Ta 2.43, S–Ta 2.69, S–Ta 2.80"], "packings_relaxed_with_the_potential": 78, "DFT's_other_packings_above_it_eV_per_molecule": [0.04, 0.09]}], "between_the_densities": {"molecules_per_nm²_with_the_lowest_energy_per_molecule": {"rev-vdW-DF2": 3.72, "r²SCAN+rVV10": 3.72, "optB88-vdW": 3.72, "BEEF-vdW": 4.35}, "one_density_is_within_0.05_eV_of_the_lowest_in_every_method": false, "energy_of_each_added_molecule_eV": {"from 3.72 to 4.35 per nm²": {"rev-vdW-DF2": -3.1, "r²SCAN+rVV10": -3.0, "optB88-vdW": -3.5, "BEEF-vdW": -3.7}, "from 4.35 to 5.21 per nm²": {"rev-vdW-DF2": -3.3, "r²SCAN+rVV10": -3.8, "optB88-vdW": -3.7, "BEEF-vdW": -1.2}}, "note": "An added molecule's energy is a small difference between two layers, which magnifies their errors several times."}, "structure_of_one_layer": {"molecules_per_nm²": 4.35, "cell_Å": [[4.754, 2.689, 0.0], [-3.803, 2.689, 0.0], [0.0, 0.0, 42.0]], "atoms_Å": ["Ta 0.95 1.34 1.00 held", "Ta 1.90 2.69 3.33 held", "Ta -1.93 1.31 5.64", "Ta -1.02 2.60 7.91", "Ta 0.00 4.03 1.00 held", "Ta 0.00 0.00 3.33 held", "Ta 0.98 1.38 5.63", "Ta 1.89 2.70 8.08", "Ta -1.90 1.34 1.00 held", "Ta -0.95 2.69 3.33 held", "Ta -0.00 4.04 5.68", "Ta 0.07 0.10 7.90", "S 3.74 1.39 9.56", "C 3.96 1.34 11.41", "C 4.38 2.69 11.97", "C 4.80 2.59 13.43", "C 5.25 3.93 14.03", "C 5.75 3.80 15.47", "C 6.20 5.13 16.08", "C 6.73 4.99 17.51", "C 7.19 6.32 18.11", "C 7.72 6.20 19.54", "C 8.21 7.53 20.10", "C 8.80 7.41 21.49", "O 9.19 8.73 21.93", "H 3.01 0.97 11.82", "H 4.74 0.57 11.57", "H 3.55 3.41 11.85", "H 5.21 3.08 11.36", "H 3.97 2.18 14.04", "H 5.63 1.86 13.52", "H 6.05 4.36 13.40", "H 4.41 4.65 13.98", "H 6.59 3.08 15.50", "H 4.95 3.36 16.10", "H 5.35 5.85 16.07", "H 6.98 5.58 15.44", "H 7.58 4.28 17.51", "H 5.96 4.54 18.15", "H 7.97 6.77 17.47", "H 6.34 7.04 18.10", "H 8.54 5.45 19.57", "H 6.93 5.79 20.20", "H 7.38 8.26 20.13", "H 8.97 7.97 19.43", "H 9.68 6.74 21.48", "H 8.06 6.98 22.19", "H 9.72 8.64 22.74"]}, "run_times": ["rev-vdW-DF2 relaxation of a molecule in VASP, with the learned potential PET-MAD-S choosing the steps, 4 runs (37 atoms): 345 to 493 s each on 32 vCPUs (AMD EPYC, Intel Xeon).", "single points of a molecule in VASP, in rev-vdW-DF2, optB88-vdW, BEEF-vdW (37 atoms): 361 s on 32 vCPUs (AMD EPYC).", "single points of a molecule in VASP, in r²SCAN+rVV10 (37 atoms): 386 s on 32 vCPUs (Intel Xeon).", "rev-vdW-DF2 relaxation of a molecule in VASP, with the learned potential PET-MAD-S choosing the steps (2 atoms): 160 s on 8 vCPUs (AMD EPYC).", "single points of a molecule in VASP, in rev-vdW-DF2, optB88-vdW, BEEF-vdW (2 atoms): 206 s on 8 vCPUs (AMD EPYC).", "single points of a molecule in VASP, in r²SCAN+rVV10 (2 atoms): 183 s on 8 vCPUs (AMD EPYC).", "search over packings with the learned potential PET-MAD-S and D3, 2 runs (92 to 100 atoms): 346 to 455 s each on 32 vCPUs (AMD EPYC, Intel Xeon).", "rev-vdW-DF2 relaxation in VASP, with the learned potential PET-MAD-S choosing the steps, 6 runs (92 to 100 atoms): 1,350 to 2,963 s each on 32 vCPUs (AMD EPYC, Intel Xeon).", "rev-vdW-DF2 relaxation in VASP, with the learned potential PET-MAD-S choosing the steps, 11 runs (12 to 48 atoms): 560 to 3,365 s each on 16 vCPUs (AMD EPYC, Intel Xeon).", "single points in VASP, in rev-vdW-DF2, optB88-vdW, BEEF-vdW, 4 runs (92 to 100 atoms): 2,760 to 3,881 s each on 32 vCPUs (AMD EPYC, Intel Xeon).", "single points in VASP, in r²SCAN+rVV10, 6 runs (12 to 100 atoms): 2,845 to 5,456 s each on 32 vCPUs (AMD EPYC).", "single points in VASP, in rev-vdW-DF2, with spin, 2 runs (92 to 100 atoms): 883 to 1,051 s each on 32 vCPUs (AMD EPYC, Intel Xeon).", "single points in VASP, in rev-vdW-DF2, optB88-vdW, BEEF-vdW, 6 runs (12 to 48 atoms): 1,809 to 4,539 s each on 16 vCPUs (AMD EPYC, Intel Xeon).", "search over packings with the learned potential PET-MAD-S and D3 (48 atoms): 234 s on 16 vCPUs (Intel Xeon).", "single points in VASP, in rev-vdW-DF2, with spin (48 atoms): 1,013 s on 16 vCPUs (AMD EPYC)."]}